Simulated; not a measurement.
{"formula": "Li5GeP3", "space_group": "P2_1/c", "property": "effective masses", "method": {"name": "r²SCAN without spin–orbit coupling or phonons, as the bare bands' conductivity masses, averaged over each edge's carriers at 300 K", "program": "The DFT code and BoltzTraP2 26.3.1", "known_error": "In our tests against HSE06 with spin–orbit coupling, r²SCAN's mean masses were 8% off for the electrons of 12 semiconductors and 13% off for the holes of nine, which were mostly too light."}, "notes": ["A carrier's mass is the harmonic mean over directions.", "The distance to the next band is the least at one k-point, among the states within 0.1 eV of the edge.", "Coordinates of k are in the reciprocal axes of the conventional cell.", "The remaining notes are on the crystal's structure and ground state.", "The gap in r²SCAN is typically 20 to 30% too narrow, by our tests."], "structure": {"cell": {"a": 7.312, "b": 6.67, "c": 13.767, "beta": 121.37}, "sites": [["Li", "4e", 0.0072, 0.1618, 0.0817], ["Li", "4e", 0.1109, 0.5157, 0.2654], ["Li", "4e", 0.244, 0.5453, 0.0924], ["Li", "4e", 0.3102, 0.6147, 0.7447], ["Li", "4e", 0.4125, 0.0758, 0.1034], ["Ge", "4e", 0.3372, 0.1561, 0.4083], ["P", "4e", 0.0493, 0.2176, 0.9137], ["P", "4e", 0.3246, 0.7005, 0.9253], ["P", "4e", 0.3631, 0.2326, 0.7572]], "relaxed_in": "r²SCAN", "starting_structure": "a guess, made by putting other elements into another crystal's structure, and relaxing or resizing it with learned potentials"}, "values": {"electron_mass_mₑ": 0.88, "electron_masses_by_direction_mₑ": {"at 4° from the normal to the ab plane": 0.57, "along b": 1.1, "at 4° from a": 1.3}, "electron_density_of_states_mass_mₑ": 2.0, "effective_density_of_conduction_states_at_300_K_per_cm3": 7.1e+19, "conduction_bottom_at": "near k = (0.4, 0.41, −0.39)", "distance_to_the_next_conduction_band_eV": 0.0, "hole_mass_mₑ": 0.76, "hole_masses_by_direction_mₑ": {"along b": 0.39, "at 6° from the normal to the bc plane": 1.2, "at 6° from c": 1.9}, "hole_density_of_states_mass_mₑ": 1.1, "effective_density_of_valence_states_at_300_K_per_cm3": 2.8e+19, "valence_top_at": "Γ", "distance_to_the_next_valence_band_eV": 0.0}, "ground_state": {"method": "r²SCAN", "program": "dft", "energy_above_hull_meV_per_atom": 19, "magnetic_order": "none"}, "notes_on_the_results": {"notes": ["The remaining notes are on the crystal's structure and ground state.", "The crystal lies 19 meV per atom above another structure of this formula, one from our own calculations in space group C2/m."]}, "run_times": {"this_property": ["r²SCAN single point with band energies, 6 runs (36 atoms, 18 k-points): from 7 s (bands at 32 k-points) to 65 s (bands at 320 k-points) on 16 vCPUs, summing to 3.5 min.", "r²SCAN single point with band energies (36 atoms, 18 k-points, bands at 1 k-point): 9 s on 4 vCPUs (Intel Xeon).", "BoltzTraP2, band interpolation and Boltzmann transport (36 atoms, 7 bands, 726 irreducible k-points): 13 s on 4 vCPUs (Intel Xeon).", "Together these used 58 vCPU-minutes."]}}